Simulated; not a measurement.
{"formula": "LuThPt2", "space_group": "Amm2", "property": "Bader charges", "method": {"name": "r²SCAN, with Bader's analysis of the density", "program": "our DFT code", "known_error": "In our tests on over 100 crystals, our DFT code's and VASP's mean charges of an element differed by 0.01 e in the median, and by about 0.3 e at most, in perchlorates, where our DFT code's match a calculation with all the electrons."}, "notes": ["A Bader charge is not an oxidation state: in a salt it's usually smaller, and in an alloy it also counts how the atoms share the space.", "Our own script averages the atoms' charges, and gives any maximum of the density on a bond between two like atoms of a non-metal or metalloid to those atoms.", "Electrons between the atoms, as in an electride, count as an atom's unless the density has a maximum there.", "The values leave out spin–orbit coupling."], "caution": "The crystal's structure or ground state is in some doubt; see the notes after the results.", "structure": {"cell": {"a": 4.455, "b": 3.814, "c": 10.677}, "sites": [["Lu", "2a", 0, 0, 0], ["Th", "2b", 0.5, 0, 0.2758], ["Pt", "2a", 0, 0, 0.7293], ["Pt", "2b", 0.5, 0, 0.5462]], "relaxed_in": "r²SCAN", "starting_structure": "a guess, made by putting other elements into another crystal's structure, and relaxing or resizing it with learned potentials"}, "values": {"mean_charges_e": {"Lu": 1.71, "Th": 1.8, "Pt": -1.75}, "mean_basin_volumes_Å3": {"Lu": 14.9, "Th": 21.4, "Pt": 27.2}}, "ground_state": {"method": "r²SCAN", "program": "our DFT code", "energy_above_hull_meV_per_atom": 10, "magnetic_order": "none"}, "notes_on_the_results": {"notes": ["The remaining notes are on the crystal's structure and ground state.", "The crystal lies 10 meV per atom above another structure of this formula, one from our own calculations in space group Pnma."]}, "run_times": {"this_property": ["Our DFT code, r²SCAN single point with Bader charges (4 atoms, 2,352 k-points): 46 s on 4 vCPUs (AMD EPYC)."]}}